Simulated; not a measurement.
{"material": "Fm-3m CaF₂(111) on I4₁/amd ZrSiO₄(100)", "family": "junctions of semiconductors and insulators", "design": {"substrate": "ZrSiO4", "film": "CaF2", "fit": 1}, "method": "One abrupt interface between two stoichiometric slabs in vacuum, at 0 K, with the film strained to the substrate. Indices are on the axes of each space group's standard setting. Each crystal was relaxed beforehand in r²SCAN+rVV10 in VASP. The learned potential PET-MAD ranked its faces and endings, and with D3 chose the arrangement, and but for magnetic metals and some other magnets set the film's thinning and inner displacements and each slab's far face, which DFT holds as they are. r²SCAN+rVV10 in our DFT code (PAW, 480 eV, dipole correction) relaxed up to 6 Å on each side of the interface, and the same atoms of each slab alone, for up to three pairs of endings. The values are those of the pair with the highest work of separation less the cost of its two cuts, which is the potential's less what the bare slabs gain in DFT. Band edges are those of the unstrained bulk crystals in HSE06, plus any spin–orbit shift from r²SCAN in VASP, lined up by the atoms' potentials in each slab's middle, and followed to the interface along any field there.", "check_against_measurements": {"summary": "The valence offsets were compared with published measurements on 103 pairs, whatever face was measured, and the conduction offsets on 40, many of them derived from measured gaps. They were 0.91 and 0.93 eV off (root mean square). Half of the valence offsets were within 0.38 eV, but 19 missed by over 1 eV, and the worst by 3.9 eV. Sorted afterwards, those with a face that is said to be made neutral by a partly filled plane, or with a warning of a field, did no better than predicting no change, and those with a gap of over 6 eV were about 1.2 eV off. The work and the dipole are unchecked. About a fifth of the library was added after this comparison: most of its magnets, ordered alloys and semimetals, every crystal of over 24 atoms, and those with Pr, Nd or a noble gas.", "properties": {"valence offset": {"bar": "missed, with a mean error in a change of 0.92 eV, against a bar of 0.35 and 1.76 for predicting no change", "least_change_taken_as_resolved": "0.95 eV"}, "conduction offset": {"bar": "missed, with a mean error in a change of 0.70 eV, against a bar of 0.35 and 1.42 for predicting no change", "least_change_taken_as_resolved": "0.95 eV"}}}, "known_limit": "Our DFT code often warns that a k-mesh, which is shifted off Γ, lacks the crystal's symmetry. For 107 bulk crystals with that warning, the HSE06 gaps were within 0.1 eV of VASP's. Its effect on the slabs is untested.", "warnings": ["Nothing tests how far the two crystals would react in time, or whether this interface could be grown. Other faces, endings or oxygen contents can give very different values."], "caution": "Some of these results are doubtful; see the notes after them.", "substrate": {"formula": "ZrSiO4", "space_group": "I4_1/amd", "lattice_lengths_A": [6.605, 6.605, 5.99], "face": "(100)", "cells_in_the_ending": 1, "outer_planes_before_relaxing": "O₂, Zr₂Si₂O₄ at 1.2 Å, O₂ at 2.4 Å", "on_the_relaxed_bare_face": "each element's outermost atom lies at a depth of 0.0 Å for O, 1.1 Å for Si and 1.2 Å for Zr", "hse06_gap_eV": 6.49, "r2scan_rvv10_gap_without_spin_orbit_coupling_eV": 5.27, "spin_orbit_coupling_included": true, "bare_ionisation_energy_eV": 9.0, "bare_electron_affinity_eV": 2.51}, "film": {"formula": "CaF2", "space_group": "Fm-3m", "lattice_lengths_A": [5.427, 5.427, 5.427], "face": "(111)", "cells_in_the_ending": 1, "outer_planes_before_relaxing": "F, Ca at 0.8 Å, F at 1.6 Å", "on_the_relaxed_bare_face": "each element's outermost atom lies at a depth of 0.0 Å for F and 0.8 Å for Ca", "note": "The lattice lengths are the unstrained crystal's, and the bare levels the strained film's.", "hse06_gap_eV": 9.49, "r2scan_rvv10_gap_without_spin_orbit_coupling_eV": 7.94, "spin_orbit_coupling_included": false, "bare_ionisation_energy_eV": 9.56, "bare_electron_affinity_eV": 0.07}, "fit": "6 cells of CaF₂(111) on 2 of ZrSiO₄(100), with [1-21] along [010], in 79.1 Å² and 252 atoms; the film is strained by +4.1% and −0.6% in the plane and −1.5% along its normal", "values": {"valence_offset_eV": -1.35, "conduction_offset_eV": 1.65, "work_of_separation_J_per_m2": 1.21, "shortest_distance_across_A": 2.03, "interface_dipole_eV": -0.8, "alignment": "straddling (type I), with the lower conduction edge in ZrSiO₄ and the higher valence edge in ZrSiO₄"}, "standard_errors": {}, "definitions": {"valence_offset_eV": "The film's valence edge less the substrate's.", "conduction_offset_eV": "The film's conduction edge less the substrate's.", "work_of_separation_J_per_m2": "The energy to part the interface into two relaxed slabs, with the film still strained.", "shortest_distance_across_A": "The shortest distance between an atom of the substrate and one of the film.", "interface_dipole_eV": "How far joining raises the film's levels against the substrate's, from where a common vacuum level puts them."}, "search": ["the learned potential PET-MAD, with D3's dispersion, relaxed 32 placings, and has a work of separation of 1.19 J/m² for this one", "ZrSiO₄ ends, before relaxing and in one cell of its face, in O₂, Zr₂Si₂O₄ at 1.2 Å, O₂ at 2.4 Å", "CaF₂ ends, before relaxing and in one cell of its face, in F, Ca at 0.8 Å, F at 1.6 Å"], "other_endings": [], "bonding": "shortest distance across 2.03 Å (F–Zr, the film's atom first); contacts within 1.17 times their covalent radii and 0.7 Å of both atoms' shortest: F–Zr 5.1 per nm² at 2.03–2.16 Å, Ca–O 6.3 per nm² at 2.39–2.68 Å", "structure": {"cell_A": [[0.0, 6.605, 0.0], [-11.979, 0.0, 0.0], [0.0, 0.0, 50.4]], "symbols": "O O Zr Zr Si Si O O O O O O O O Zr Zr Si Si O O O O O O O O Zr Zr Si Si O O O O O O O O Zr Zr Si Si O O O O O O O O Zr Zr Si Si O O O O O O O O Zr Zr Si Si O O O O O O O O Zr Zr Si Si O O O O O O O O Zr Zr Si Si O O O O O O O O Zr Zr Si Si O O O O O O O O Zr Zr Si Si O O O O O O O O Zr Zr Si Si O O O O O O O O Zr Zr Si Si O O O O O O F Ca F F Ca F F Ca F F Ca F F Ca F F Ca F F Ca F F Ca F F Ca F F Ca F F Ca F F Ca F F Ca F F Ca F F Ca F F Ca F F Ca F F Ca F F Ca F F Ca F F Ca F F Ca F F Ca F F Ca F F Ca F F Ca F F Ca F F Ca F F Ca F F Ca F F Ca F F Ca F F Ca F F Ca F F Ca F F Ca F", "substrate_atoms": 144, "positions_from_the_learned_potential_A": [[-1.24, 3.3, 6.65], [-0.26, 6.6, 6.64], [-4.56, 6.6, 7.86], [-2.92, 3.3, 7.86], [-6.02, 3.3, 7.7], [-1.47, 6.6, 7.7], [-4.88, 2.11, 7.69], [-2.6, 1.19, 7.69], [-4.88, 4.49, 7.69], [-2.6, 5.41, 7.69], [-0.49, 6.6, 9.05], [-1.01, 3.3, 9.05], [-4.09, 6.6, 9.9], [-3.4, 3.3, 9.9], [-1.48, 3.3, 11.11], [-6.01, 6.61, 11.11], [-3.0, 6.6, 11.12], [-4.48, 3.3, 11.12], [-1.93, 5.38, 11.12], [-5.55, 4.52, 11.12], [-1.93, 1.22, 11.12], [-5.55, 2.08, 11.12], [-3.42, 3.3, 12.34], [-4.07, 0.0, 12.34], [-1.07, 3.3, 13.2], [-0.42, 0.0, 13.2], [-4.49, 0.0, 14.42], [-2.99, 3.3, 14.42], [-5.99, 3.3, 14.42], [-1.5, 0.0, 14.42], [-4.92, 2.08, 14.42], [-2.57, 1.22, 14.42], [-4.92, 4.52, 14.42], [-2.57, 5.39, 14.42], [-0.42, 0.0, 15.64], [-1.07, 3.3, 15.64], [-4.07, 0.0, 16.51], [-3.42, 3.3, 16.51], [-1.5, 3.3, 17.72], [-5.99, 0.0, 17.72], [-2.99, 0.0, 17.72], [-4.49, 3.3, 17.72], [-1.92, 5.39, 17.72], [-5.57, 4.52, 17.72], [-1.92, 1.22, 17.72], [-5.57, 2.08, 17.72], [-3.42, 3.3, 18.94], [-4.07, 0.0, 18.94], [-1.07, 3.3, 19.81], [-0.42, 0.0, 19.81], [-4.49, 0.0, 21.03], [-3.0, 3.3, 21.02], [-5.99, 3.3, 21.02], [-1.49, 6.6, 21.03], [-4.92, 2.09, 21.02], [-2.56, 1.22, 21.03], [-4.92, 4.52, 21.02], [-2.57, 5.39, 21.03], [-0.42, 6.6, 22.25], [-1.08, 3.31, 22.22], [-4.03, 0.01, 23.11], [-3.43, 3.32, 23.11], [-1.53, 3.3, 24.26], [-5.94, 0.02, 24.32], [-3.01, 0.02, 24.39], [-4.49, 3.32, 24.36], [-1.94, 5.39, 24.41], [-5.57, 4.54, 24.34], [-1.9, 1.22, 24.37], [-5.57, 2.1, 24.31], [-3.45, 3.29, 25.59], [-4.07, 0.05, 25.6], [-7.23, 3.3, 6.65], [-6.25, 6.6, 6.64], [-10.55, 6.6, 7.86], [-8.91, 3.3, 7.86], [-0.03, 3.3, 7.7], [-7.46, 6.6, 7.7], [-10.87, 2.11, 7.69], [-8.59, 1.19, 7.69], [-10.87, 4.49, 7.69], [-8.59, 5.41, 7.69], [-6.48, 6.6, 9.05], [-7.0, 3.3, 9.05], [-10.08, 6.6, 9.9], [-9.39, 3.3, 9.9], [-7.47, 3.3, 11.11], [-0.02, 6.61, 11.11], [-8.99, 6.6, 11.12], [-10.47, 3.3, 11.12], [-7.92, 5.38, 11.12], [-11.54, 4.52, 11.12], [-7.92, 1.22, 11.12], [-11.54, 2.08, 11.12], [-9.41, 3.3, 12.34], [-10.06, 0.0, 12.34], [-7.06, 3.3, 13.2], [-6.41, 0.0, 13.2], [-10.48, 0.0, 14.42], [-8.98, 3.3, 14.42], [0.0, 3.3, 14.42], [-7.49, 0.0, 14.42], [-10.91, 2.08, 14.42], [-8.56, 1.22, 14.42], [-10.91, 4.52, 14.42], [-8.56, 5.39, 14.42], [-6.41, 0.0, 15.64], [-7.06, 3.3, 15.64], [-10.06, 0.0, 16.51], [-9.41, 3.3, 16.51], [-7.49, 3.3, 17.72], [0.0, 0.0, 17.72], [-8.98, 0.0, 17.72], [-10.48, 3.3, 17.72], [-7.91, 5.39, 17.72], [-11.56, 4.52, 17.72], [-7.91, 1.22, 17.72], [-11.56, 2.08, 17.72], [-9.41, 3.3, 18.94], [-10.06, 0.0, 18.94], [-7.06, 3.3, 19.81], [-6.41, 0.0, 19.81], [-10.48, 6.6, 21.03], [-8.99, 3.3, 21.03], [-11.97, 3.3, 21.02], [-7.48, 0.0, 21.03], [-10.91, 2.08, 21.02], [-8.56, 1.22, 21.02], [-10.9, 4.52, 21.02], [-8.55, 5.39, 21.03], [-6.4, 0.01, 22.24], [-7.07, 3.3, 22.24], [-10.04, 6.6, 23.1], [-9.42, 3.29, 23.11], [-7.52, 3.3, 24.3], [-11.94, 6.59, 24.34], [-9.0, 6.59, 24.36], [-10.47, 3.28, 24.37], [-7.91, 5.38, 24.36], [-11.54, 4.51, 24.3], [-7.93, 1.22, 24.36], [-11.56, 2.07, 24.34], [-9.42, 3.28, 25.59], [-10.08, 6.58, 25.55], [-10.61, 5.13, 43.76], [-0.63, 6.24, 42.98], [-10.61, 0.72, 42.21], [-0.63, 6.28, 40.67], [-10.62, 0.77, 39.9], [-10.62, 5.17, 39.14], [-10.62, 0.82, 37.57], [-10.62, 5.21, 36.81], [-0.63, 6.3, 36.06], [-10.62, 5.22, 34.48], [-0.63, 6.31, 33.73], [-10.62, 0.8, 32.97], [-0.65, 6.33, 31.4], [-10.58, 0.87, 30.67], [-10.55, 5.35, 29.9], [-10.74, 1.12, 28.22], [-10.52, 5.41, 27.59], [-0.52, 6.47, 26.43], [-2.62, 5.13, 43.76], [-4.62, 6.24, 42.98], [-2.63, 0.72, 42.21], [-4.62, 6.28, 40.67], [-2.63, 0.77, 39.9], [-2.63, 5.17, 39.14], [-2.63, 0.82, 37.57], [-2.63, 5.21, 36.81], [-4.63, 6.3, 36.06], [-2.63, 5.22, 34.48], [-4.63, 6.31, 33.73], [-2.63, 0.8, 32.97], [-4.63, 6.33, 31.38], [-2.66, 0.81, 30.65], [-2.64, 5.22, 29.84], [-2.69, 0.49, 28.09], [-2.57, 4.93, 27.44], [-6.5, 0.09, 26.29], [-0.63, 1.83, 43.76], [-2.63, 2.93, 42.98], [-0.63, 4.03, 42.21], [-2.63, 2.98, 40.67], [-0.64, 4.07, 39.9], [-0.63, 1.87, 39.14], [-0.63, 4.12, 37.57], [-0.63, 1.91, 36.81], [-2.63, 3.0, 36.06], [-0.63, 1.92, 34.48], [-2.63, 3.01, 33.73], [-0.63, 4.1, 32.97], [-2.63, 3.05, 31.43], [-0.67, 4.15, 30.65], [-0.66, 1.88, 29.99], [-0.38, 4.31, 28.37], [-0.83, 1.83, 27.79], [-2.64, 2.94, 28.34], [-6.62, 5.13, 43.76], [-8.62, 6.24, 42.98], [-6.62, 0.72, 42.21], [-8.62, 6.28, 40.67], [-6.63, 0.77, 39.9], [-6.62, 5.17, 39.14], [-6.62, 0.82, 37.57], [-6.62, 5.21, 36.81], [-8.62, 6.3, 36.06], [-6.62, 5.22, 34.48], [-8.62, 6.31, 33.73], [-6.62, 0.8, 32.97], [-8.59, 6.35, 31.43], [-6.64, 0.88, 30.62], [-6.63, 5.25, 29.88], [-6.51, 1.5, 28.39], [-6.86, 5.03, 27.71], [-8.55, 6.36, 28.0], [-4.62, 1.83, 43.76], [-6.62, 2.93, 42.98], [-4.62, 4.03, 42.21], [-6.62, 2.98, 40.67], [-4.63, 4.07, 39.9], [-4.63, 1.87, 39.14], [-4.63, 4.12, 37.57], [-4.63, 1.91, 36.81], [-6.62, 3.0, 36.06], [-4.63, 1.92, 34.48], [-6.62, 3.01, 33.73], [-4.63, 4.1, 32.97], [-6.6, 3.07, 31.38], [-4.57, 4.11, 30.61], [-4.54, 1.9, 29.89], [-4.78, 4.29, 28.08], [-4.47, 1.92, 27.5], [-6.92, 3.2, 26.34], [-8.61, 1.83, 43.76], [-10.61, 2.93, 42.98], [-8.62, 4.03, 42.21], [-10.61, 2.98, 40.67], [-8.62, 4.07, 39.9], [-8.62, 1.87, 39.14], [-8.62, 4.12, 37.57], [-8.62, 1.91, 36.81], [-10.62, 3.0, 36.06], [-8.62, 1.92, 34.48], [-10.62, 3.01, 33.73], [-8.62, 4.1, 32.97], [-10.64, 3.09, 31.39], [-8.66, 4.15, 30.67], [-8.66, 1.92, 29.94], [-8.8, 3.93, 28.3], [-8.6, 1.86, 27.51], [-0.96, 3.41, 26.22]], "relaxed_positions_A": [[-1.24, 3.3, 6.65], [-0.26, 6.6, 6.64], [-4.56, 6.6, 7.86], [-2.92, 3.3, 7.86], [-6.02, 3.3, 7.7], [-1.47, 6.6, 7.7], [-4.88, 2.11, 7.69], [-2.6, 1.19, 7.69], [-4.88, 4.49, 7.69], [-2.6, 5.41, 7.69], [-0.49, 6.6, 9.05], [-1.01, 3.3, 9.05], [-4.09, 6.6, 9.9], [-3.4, 3.3, 9.9], [-1.48, 3.3, 11.11], [-6.01, 6.61, 11.11], [-3.0, 6.6, 11.12], [-4.48, 3.3, 11.12], [-1.93, 5.38, 11.12], [-5.55, 4.52, 11.12], [-1.93, 1.22, 11.12], [-5.55, 2.08, 11.12], [-3.42, 3.3, 12.34], [-4.07, 0.0, 12.34], [-1.07, 3.3, 13.2], [-0.42, 0.0, 13.2], [-4.49, 0.0, 14.42], [-2.99, 3.3, 14.42], [-5.99, 3.3, 14.42], [-1.5, 0.0, 14.42], [-4.92, 2.08, 14.42], [-2.57, 1.22, 14.42], [-4.92, 4.52, 14.42], [-2.57, 5.39, 14.42], [-0.42, 0.0, 15.64], [-1.07, 3.3, 15.64], [-4.07, 0.0, 16.51], [-3.42, 3.3, 16.51], [-1.5, 3.3, 17.72], [-5.99, 0.0, 17.72], [-2.99, 0.0, 17.72], [-4.49, 3.3, 17.72], [-1.92, 5.39, 17.72], [-5.57, 4.52, 17.72], [-1.92, 1.22, 17.72], [-5.57, 2.08, 17.72], [-3.42, 3.3, 18.94], [-4.07, 0.0, 18.94], [-1.07, 3.3, 19.81], [-0.42, 0.0, 19.81], [-4.48, 0.0, 21.04], [-3.0, 3.3, 21.02], [-5.99, 3.3, 21.03], [-1.49, 6.61, 21.03], [-4.92, 2.09, 21.03], [-2.56, 1.22, 21.03], [-4.92, 4.52, 21.03], [-2.57, 5.39, 21.03], [-0.42, 6.6, 22.26], [-1.08, 3.3, 22.23], [-4.03, 0.01, 23.12], [-3.43, 3.32, 23.11], [-1.53, 3.3, 24.26], [-5.94, 0.02, 24.32], [-3.01, 0.02, 24.39], [-4.49, 3.33, 24.36], [-1.94, 5.39, 24.41], [-5.57, 4.54, 24.35], [-1.9, 1.22, 24.38], [-5.57, 2.1, 24.32], [-3.46, 3.29, 25.6], [-4.06, 0.05, 25.61], [-7.23, 3.3, 6.65], [-6.25, 6.6, 6.64], [-10.55, 6.6, 7.86], [-8.91, 3.3, 7.86], [-0.03, 3.3, 7.7], [-7.46, 6.6, 7.7], [-10.87, 2.11, 7.69], [-8.59, 1.19, 7.69], [-10.87, 4.49, 7.69], [-8.59, 5.41, 7.69], [-6.48, 6.6, 9.05], [-7.0, 3.3, 9.05], [-10.08, 6.6, 9.9], [-9.39, 3.3, 9.9], [-7.47, 3.3, 11.11], [-0.02, 6.61, 11.11], [-8.99, 6.6, 11.12], [-10.47, 3.3, 11.12], [-7.92, 5.38, 11.12], [-11.54, 4.52, 11.12], [-7.92, 1.22, 11.12], [-11.54, 2.08, 11.12], [-9.41, 3.3, 12.34], [-10.06, 0.0, 12.34], [-7.06, 3.3, 13.2], [-6.41, 0.0, 13.2], [-10.48, 0.0, 14.42], [-8.98, 3.3, 14.42], [0.0, 3.3, 14.42], [-7.49, 0.0, 14.42], [-10.91, 2.08, 14.42], [-8.56, 1.22, 14.42], [-10.91, 4.52, 14.42], [-8.56, 5.39, 14.42], [-6.41, 0.0, 15.64], [-7.06, 3.3, 15.64], [-10.06, 0.0, 16.51], [-9.41, 3.3, 16.51], [-7.49, 3.3, 17.72], [0.0, 0.0, 17.72], [-8.98, 0.0, 17.72], [-10.48, 3.3, 17.72], [-7.91, 5.39, 17.72], [-11.56, 4.52, 17.72], [-7.91, 1.22, 17.72], [-11.56, 2.08, 17.72], [-9.41, 3.3, 18.94], [-10.06, 0.0, 18.94], [-7.06, 3.3, 19.81], [-6.41, 0.0, 19.81], [-10.47, 6.6, 21.03], [-8.99, 3.3, 21.03], [-11.97, 3.3, 21.02], [-7.48, 0.0, 21.03], [-10.91, 2.08, 21.02], [-8.55, 1.22, 21.03], [-10.9, 4.52, 21.02], [-8.55, 5.39, 21.03], [-6.41, 0.01, 22.25], [-7.07, 3.3, 22.24], [-10.04, 6.6, 23.1], [-9.42, 3.29, 23.11], [-7.53, 3.3, 24.3], [-11.95, 6.59, 24.34], [-9.0, 6.59, 24.36], [-10.47, 3.29, 24.37], [-7.91, 5.38, 24.37], [-11.55, 4.52, 24.3], [-7.93, 1.22, 24.37], [-11.56, 2.07, 24.34], [-9.42, 3.29, 25.59], [-10.08, 6.58, 25.56], [-10.61, 5.12, 43.73], [-0.63, 6.23, 42.95], [-10.61, 0.72, 42.18], [-0.63, 6.28, 40.64], [-10.62, 0.77, 39.88], [-10.61, 5.16, 39.12], [-10.62, 0.82, 37.55], [-10.62, 5.21, 36.79], [-0.63, 6.3, 36.03], [-10.62, 5.22, 34.46], [-0.63, 6.31, 33.7], [-10.62, 0.79, 32.95], [-0.64, 6.32, 31.39], [-10.58, 0.86, 30.65], [-10.55, 5.34, 29.88], [-10.74, 1.11, 28.22], [-10.51, 5.4, 27.58], [-0.53, 6.47, 26.43], [-2.62, 5.12, 43.73], [-4.62, 6.23, 42.95], [-2.62, 0.72, 42.18], [-4.62, 6.28, 40.64], [-2.63, 0.77, 39.88], [-2.63, 5.16, 39.12], [-2.63, 0.82, 37.55], [-2.63, 5.21, 36.79], [-4.63, 6.3, 36.03], [-2.63, 5.22, 34.46], [-4.63, 6.31, 33.7], [-2.63, 0.79, 32.95], [-4.63, 6.31, 31.37], [-2.66, 0.8, 30.63], [-2.64, 5.21, 29.84], [-2.67, 0.49, 28.09], [-2.57, 4.93, 27.43], [-6.49, 0.09, 26.29], [-0.63, 1.82, 43.73], [-2.63, 2.93, 42.95], [-0.63, 4.02, 42.18], [-2.63, 2.98, 40.64], [-0.63, 4.07, 39.88], [-0.63, 1.86, 39.12], [-0.63, 4.12, 37.55], [-0.63, 1.91, 36.79], [-2.63, 3.0, 36.03], [-0.63, 1.92, 34.46], [-2.63, 3.01, 33.7], [-0.63, 4.1, 32.95], [-2.63, 3.04, 31.41], [-0.66, 4.14, 30.63], [-0.66, 1.87, 29.97], [-0.37, 4.3, 28.37], [-0.82, 1.84, 27.77], [-2.64, 2.94, 28.34], [-6.62, 5.12, 43.73], [-8.62, 6.23, 42.95], [-6.62, 0.72, 42.18], [-8.62, 6.28, 40.64], [-6.62, 0.77, 39.88], [-6.62, 5.16, 39.12], [-6.62, 0.82, 37.55], [-6.62, 5.21, 36.79], [-8.62, 6.3, 36.03], [-6.62, 5.22, 34.46], [-8.62, 6.31, 33.7], [-6.62, 0.79, 32.95], [-8.59, 6.34, 31.41], [-6.64, 0.88, 30.6], [-6.63, 5.25, 29.86], [-6.52, 1.54, 28.38], [-6.86, 5.02, 27.69], [-8.55, 6.35, 28.0], [-4.62, 1.82, 43.73], [-6.62, 2.93, 42.95], [-4.62, 4.02, 42.18], [-6.62, 2.98, 40.64], [-4.63, 4.07, 39.88], [-4.62, 1.86, 39.12], [-4.63, 4.12, 37.55], [-4.63, 1.91, 36.79], [-6.62, 3.0, 36.03], [-4.63, 1.92, 34.46], [-6.62, 3.01, 33.7], [-4.63, 4.1, 32.95], [-6.6, 3.07, 31.36], [-4.57, 4.1, 30.59], [-4.54, 1.89, 29.88], [-4.78, 4.29, 28.08], [-4.46, 1.92, 27.49], [-6.92, 3.21, 26.33], [-8.61, 1.82, 43.73], [-10.61, 2.93, 42.95], [-8.61, 4.02, 42.18], [-10.61, 2.98, 40.64], [-8.62, 4.07, 39.88], [-8.62, 1.86, 39.12], [-8.62, 4.12, 37.55], [-8.62, 1.91, 36.79], [-10.62, 3.0, 36.03], [-8.62, 1.92, 34.46], [-10.62, 3.01, 33.7], [-8.62, 4.1, 32.95], [-10.64, 3.09, 31.38], [-8.66, 4.14, 30.65], [-8.67, 1.92, 29.93], [-8.8, 3.92, 28.3], [-8.6, 1.85, 27.49], [-0.96, 3.4, 26.21]], "largest_force_eV_per_A": 0.068}, "notes_on_the_results": {"warnings": ["The joined cell has rearranged, moving an atom of F in CaF₂ by 2.4 Å, and another search could end elsewhere."]}, "run_times": ["structure search with the learned potential PET-MAD and D3 (252 atoms): 695 s on 16 vCPUs (AMD EPYC).", "r²SCAN+rVV10 potentials and edges of a bulk crystal in our DFT code, 2 runs (3 to 12 atoms): 5 to 9 s each on 16 vCPUs (AMD EPYC, Intel Xeon).", "HSE06 band edges of a bulk crystal in our DFT code, 2 runs (3 to 12 atoms): 5 to 9 s each on 16 vCPUs (AMD EPYC, Intel Xeon).", "r²SCAN+rVV10 relaxation of a slab in our DFT code, 3 runs (108 to 252 atoms): 213 to 903 s each on 16 vCPUs (AMD EPYC, Intel Xeon).", "r²SCAN+rVV10 single point of a slab in our DFT code, 3 runs (108 to 252 atoms): 47 to 560 s each on 16 vCPUs (AMD EPYC, Intel Xeon)."]}